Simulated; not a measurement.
{"formula": "La2P3N7", "space_group": "C2/c", "property": "elastic stiffness", "method": {"name": "r²SCAN, from the stresses under strains of about 1% with the atoms relaxed, at 0 K", "program": "dft", "known_error": "In our tests of r²SCAN on semiconductors and insulators without moments, the bulk modulus was typically 6% from the measured one (167 crystals), and the shear modulus 4%, mostly too high (57)."}, "notes": ["The constants are the independent ones, in Voigt's notation, with x along a and y in the plane of a and b.", "The first three moduli are a polycrystal's, as Hill's means of Reuss's and Voigt's bounds, and they give the sound speeds and the Debye temperature. The hydrostatic bulk modulus is a single crystal's, in the limit of zero pressure. The minimum conductivity is Cahill's estimate of what vibrations alone would carry in the same solid fully disordered, at high temperature, and isn't the crystal's.", "An elastically stable crystal can still have unstable vibrations.", "The remaining notes are on the crystal's structure and ground state.", "The gap in r²SCAN is typically 20 to 30% too narrow, by our tests."], "values": {"bulk_modulus_GPa": 168, "shear_modulus_GPa": 92.9, "young_modulus_GPa": 235, "poisson_ratio": 0.27, "elastically_stable": true, "elastic_constants_GPa": {"C11": 403, "C12": 74.1, "C13": 106, "C22": 275, "C23": 68.6, "C33": 369, "C44": 70.2, "C55": 107, "C66": 56.0, "C15": 0.6, "C25": 12.1, "C35": -22.6, "C46": -10.7}, "density_g_per_cm3": 5.23, "hydrostatic_bulk_modulus_GPa": 165, "bulk_modulus_bounds_GPa": [165, 172], "shear_modulus_bounds_GPa": [85.9, 99.9], "universal_anisotropy_index": 0.85, "bulk_over_shear_modulus": 1.81, "young_moduli_along_x_y_z_GPa": [361, 252, 326], "linear_compressibilities_along_x_y_z_per_TPa": [1.51, 2.79, 1.76], "longitudinal_sound_speed_km_per_s": 7.47, "transverse_sound_speed_km_per_s": 4.21, "mean_sound_speed_km_per_s": 4.69, "debye_temperature_K": 603, "minimum_lattice_thermal_conductivity_W_per_m_K": 1.7}, "structure": {"cell": {"a": 7.851, "b": 10.39, "c": 7.82, "beta": 111.1}, "sites": [["La", "8f", 0.2264, 0.042, 0.4787], ["P", "4e", 0, 0.7436, 0.25], ["P", "8f", 0.1145, 0.273, 0.1338], ["N", "4e", 0, 0.3445, 0.25], ["N", "8f", 0.0293, 0.3472, 0.9303], ["N", "8f", 0.107, 0.1212, 0.1336], ["N", "8f", 0.177, 0.163, 0.7713]], "relaxed_in": "r²SCAN", "starting_structure": "a guess, made by putting other elements into another crystal's structure, and relaxing or resizing it with learned potentials"}, "ground_state": {"method": "r²SCAN", "program": "dft", "energy_above_hull_meV_per_atom": 0, "magnetic_order": "none"}, "run_times": {"this_property": ["r²SCAN relaxation in a fixed cell for the elastic constants, 9 runs (24 atoms, 84 k-points): from 21 s to 86 s (both of those: 5 steps) on 16 vCPUs (AMD EPYC), summing to 6.0 min."]}}